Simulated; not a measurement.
{"material": "Pm-3m RuAl(100) on Fm-3m CaS(100)", "family": "metals on semiconductors and insulators", "design": {"substrate": "CaS", "film": "RuAl", "fit": 1}, "method": "One abrupt interface between two stoichiometric slabs in vacuum, at 0 K, with the film strained to the substrate. Indices are on the axes of each space group's standard setting. Each crystal was relaxed beforehand in r²SCAN+rVV10 in VASP. The learned potential PET-MAD ranked its faces and endings, and with D3 chose the arrangement, and but for magnetic metals and some other magnets set the film's thinning and inner displacements and each slab's far face, which DFT holds as they are. r²SCAN+rVV10 in our DFT code (PAW, 480 eV, dipole correction) relaxed up to 6 Å on each side of the interface, and the same atoms of each slab alone, for up to three pairs of endings. The values are those of the pair with the highest work of separation less the cost of its two cuts, which is the potential's less what the bare slabs gain in DFT. Band edges are those of the unstrained bulk crystals in HSE06, plus any spin–orbit shift from r²SCAN in VASP, lined up by the atoms' potentials in each slab's middle, and followed to the interface along any field there.", "check_against_measurements": {"summary": "The barriers were compared with published measurements on 249 pairs, whatever face was measured and with a pair's two barriers related by its measured gap, and were 0.45 eV off for electrons and 0.53 for holes (root mean square), with the largest misses on wide gaps. Their differences between two substrates under one metal beat predicting none, though for electrons only narrowly without the gaps of over 5 eV, but those between two metals on one substrate didn't: they were 0.44 eV off against 0.38, though 70% of those measured at 0.2 eV or more had the right sign. The works were compared with those of 62 pairs, mostly from liquid drops on ceramics or glass and then raised by 28% (the median by which the solid metals' calculated surface energies exceed their liquids' measured surface tensions), and were 0.76 J/m² too high on average, most of all on nitrides, SiC and diamond, and their differences were worse than predicting none (1.04 against 0.54 J/m²). The dipole is unchecked. Where two metals' barriers were calculated to differ by 0.65 eV or more, the measured difference was typically a third of that, so a ranking of metals is the calculation's, and may not hold in real contacts. The 25 electron barriers that were calculated at 0.6 eV or less, with 1.5 eV or more for holes, were 0.5 eV too low on average. About a fifth of the library was added after this comparison: most of its magnets, ordered alloys and semimetals, every crystal of over 24 atoms, and those with Pr, Nd or a noble gas. Eleven electron barriers with those metals, seven of them Cr's, were then 0.77 eV off, or 0.43 without Cr on BN, which was 2.2 eV too low. Three more were stopped unfinished.", "properties": {"electron barrier": {"bar": "missed, with an error in a change of substrate of 0.63 eV, against a bar of 0.40 and 1.31 for predicting no change", "least_change_taken_as_resolved": "0.65 eV"}, "hole barrier": {"bar": "missed, with an error in a change of substrate of 0.80 eV, against a bar of 0.40 and 1.71 for predicting no change", "least_change_taken_as_resolved": "0.8 eV"}}, "failed": {"a barrier's change between two metals on one substrate": "an error of 0.44 eV, against a bar of 0.40 and 0.38 for predicting no change", "work of separation": "an error in a change of 1.04 J/m², against a bar of 0.45 and 0.54 for predicting no change"}}, "known_limit": "Against measurements of liquid metals on crystals with a gap, this method's works of separation did worse than predicting no change. They are those of ideal, clean faces, and can be many times the measured ones, above all on diamond, SiC and nitrides. Our DFT code often warns that a k-mesh, which is shifted off Γ, lacks the crystal's symmetry. For 107 bulk crystals with that warning, the HSE06 gaps were within 0.1 eV of VASP's. Its effect on the slabs is untested.", "warnings": ["Nothing tests how far the two crystals would react in time, or whether this interface could be grown. Other faces, endings or oxygen contents can give very different values."], "substrate": {"formula": "CaS", "space_group": "Fm-3m", "lattice_lengths_A": [5.684, 5.684, 5.684], "face": "(100)", "cells_in_the_ending": 1, "outer_planes_before_relaxing": "CaS, CaS at 2.8 Å", "on_the_relaxed_bare_face": "each element's outermost atom lies at a depth of 0.0 Å for S and 0.1 Å for Ca", "hse06_gap_eV": 3.4, "r2scan_rvv10_gap_without_spin_orbit_coupling_eV": 2.75, "spin_orbit_coupling_included": false, "bare_ionisation_energy_eV": 5.33, "bare_electron_affinity_eV": 1.94}, "film": {"formula": "RuAl", "space_group": "Pm-3m", "lattice_lengths_A": [2.979, 2.979, 2.979], "face": "(100)", "cells_in_the_ending": 1, "outer_planes_before_relaxing": "Ru, Al at 1.5 Å, Ru at 3.0 Å", "on_the_relaxed_bare_face": "each element's outermost atom lies at a depth of 0.0 Å for Ru and 1.4 Å for Al", "note": "The lattice lengths are the unstrained crystal's, and the bare levels the strained film's.", "bare_work_function_eV": 4.3}, "fit": "9 cells of RuAl(100) on 5 of CaS(100), with [001] along [01-3], in 80.8 Å² and 142 atoms; the film is strained by +0.6% and +0.6% in the plane and −0.3% along its normal", "values": {"electron_barrier_eV": 0.61, "hole_barrier_eV": 2.78, "work_of_separation_J_per_m2": 1.92, "shortest_distance_across_A": 2.43, "interface_dipole_eV": 1.75}, "standard_errors": {}, "definitions": {"electron_barrier_eV": "The substrate's conduction edge less the Fermi level.", "hole_barrier_eV": "The Fermi level less the substrate's valence edge.", "work_of_separation_J_per_m2": "The energy to part the interface into two relaxed slabs, with the film still strained.", "shortest_distance_across_A": "The shortest distance between an atom of the substrate and one of the film.", "interface_dipole_eV": "How far joining raises the film's levels against the substrate's, from where a common vacuum level puts them."}, "search": ["the learned potential PET-MAD, with D3's dispersion, relaxed 32 placings of 2 pairs of endings, and has a work of separation of 2.01 J/m² for this one", "CaS ends, before relaxing and in one cell of its face, in CaS, CaS at 2.8 Å", "RuAl ends, before relaxing and in one cell of its face, in Ru, Al at 1.5 Å, Ru at 3.0 Å"], "other_endings": ["in the same DFT with RuAl ending in Al, Ru at 1.5 Å, Al at 3.0 Å, which ranks 1.45 J/m² behind: electron barrier 0.37 eV, hole barrier 3.02 eV, dipole +0.93 eV and work of separation 0.56 J/m², with a bare work function of 3.24 eV for RuAl and Al–S nearest across (its joined cell's furthest atom, of Al, moved 0.34 Å)"], "bonding": "shortest distance across 2.43 Å (Ru–S, the film's atom first); contacts within 1.17 times their covalent radii and 0.7 Å of both atoms' shortest: Ru–S 14.9 per nm² at 2.43–2.91 Å, Ru–Ca 11.1 per nm² at 2.75–3.04 Å", "structure": {"cell_A": [[4.019, 8.039, 0.0], [-8.039, 4.019, 0.0], [0.0, 0.0, 43.2]], "symbols": "Ca S Ca S Ca S Ca S Ca S Ca S Ca S Ca S Ca S Ca S Ca S Ca S Ca S Ca S Ca S Ca S Ca S Ca S Ca S Ca S Ca S Ca S Ca S Ca S Ca S Ca S Ca S Ca S Ca S Ca S Ca S Ca S Ca S Ca S Ca S Al Ru Al Ru Al Ru Al Ru Al Ru Al Ru Al Ru Al Ru Al Ru Al Ru Al Ru Al Ru Al Ru Al Ru Al Ru Al Ru Al Ru Al Ru Al Ru Al Ru Al Ru Al Ru Al Ru Al Ru Al Ru Al Ru Al Ru Al Ru Al Ru Al Ru Al Ru Al Ru Al Ru Al Ru Al Ru Al Ru", "substrate_atoms": 70, "positions_from_the_learned_potential_A": [[-4.02, 4.02, 6.97], [-2.01, 6.03, 6.89], [-2.01, 6.03, 9.73], [-4.02, 4.02, 9.76], [-4.02, 4.02, 12.58], [-2.01, 6.03, 12.58], [-2.01, 6.03, 15.43], [-4.02, 4.02, 15.43], [-4.02, 4.02, 18.27], [-2.01, 6.03, 18.27], [-2.01, 6.03, 21.02], [-3.99, 4.02, 21.12], [-4.05, 3.79, 23.92], [-1.99, 6.05, 24.92], [-4.02, 8.04, 6.97], [-2.01, 10.05, 6.89], [-2.01, 10.05, 9.73], [-4.02, 8.04, 9.76], [-4.02, 8.04, 12.58], [-2.01, 10.05, 12.58], [-2.01, 10.05, 15.43], [-4.02, 8.04, 15.43], [-4.02, 8.04, 18.27], [-2.01, 10.05, 18.27], [-2.03, 10.04, 21.1], [-4.02, 8.01, 21.11], [-4.24, 8.06, 23.92], [-2.12, 9.91, 23.96], [-4.02, 12.06, 6.97], [-6.03, 6.03, 6.89], [-6.03, 6.03, 9.73], [-4.02, 12.06, 9.76], [0.0, 0.0, 12.58], [-6.03, 6.03, 12.58], [-6.03, 6.03, 15.43], [0.0, 0.0, 15.43], [0.0, 0.0, 18.27], [-6.03, 6.03, 18.27], [-6.02, 6.01, 21.1], [4.02, 8.04, 21.09], [4.0, 8.03, 23.89], [-5.89, 5.91, 23.95], [0.0, 4.02, 6.97], [2.01, 6.03, 6.89], [2.01, 6.03, 9.73], [0.0, 4.02, 9.76], [0.0, 4.02, 12.58], [2.01, 6.03, 12.58], [2.01, 6.03, 15.43], [0.0, 4.02, 15.43], [0.0, 4.02, 18.27], [2.01, 6.03, 18.27], [2.0, 6.05, 21.11], [-0.0, 4.05, 21.11], [0.24, 3.98, 23.91], [1.87, 6.14, 23.98], [0.0, 8.04, 6.97], [-2.01, 2.01, 6.89], [-2.01, 2.01, 9.73], [0.0, 8.04, 9.76], [0.0, 8.04, 12.58], [-2.01, 2.01, 12.58], [-2.01, 2.01, 15.43], [0.0, 8.04, 15.43], [0.0, 8.04, 18.27], [-2.01, 2.01, 18.27], [-1.99, 2.02, 21.1], [-0.02, 8.04, 21.11], [0.03, 8.27, 23.91], [-1.89, 2.16, 23.97], [2.04, 7.38, 36.31], [0.03, 6.7, 35.06], [2.04, 7.38, 33.51], [0.03, 6.71, 32.07], [2.02, 7.37, 30.59], [0.01, 6.68, 29.08], [1.95, 7.39, 27.71], [0.08, 6.51, 26.06], [-0.64, 2.02, 36.31], [-2.65, 1.35, 35.06], [-0.64, 2.02, 33.51], [-2.65, 1.35, 32.07], [-0.65, 2.04, 30.6], [-2.68, 1.36, 29.12], [-0.67, 2.14, 27.75], [-2.41, 1.39, 26.19], [0.7, 4.7, 36.31], [-1.31, 4.02, 35.06], [0.7, 4.7, 33.51], [-1.31, 4.03, 32.07], [0.67, 4.69, 30.59], [-1.34, 4.06, 29.1], [0.68, 4.59, 27.53], [-1.52, 3.99, 26.06], [-3.32, 10.06, 36.31], [-5.33, 9.38, 35.06], [-3.32, 10.05, 33.51], [-5.33, 9.38, 32.07], [-3.32, 10.04, 30.6], [-5.36, 9.37, 29.12], [-3.36, 9.93, 27.75], [2.66, 5.59, 26.2], [-6.0, 4.7, 36.31], [-8.01, 4.02, 35.06], [-6.0, 4.7, 33.51], [-8.01, 4.03, 32.07], [-5.98, 4.7, 30.6], [-8.01, 4.03, 29.12], [-5.85, 4.7, 27.79], [-7.91, 4.08, 26.57], [-4.66, 7.38, 36.31], [-6.67, 6.7, 35.06], [-4.66, 7.38, 33.51], [-6.67, 6.71, 32.07], [-4.65, 7.38, 30.59], [-6.66, 6.72, 29.12], [-4.66, 7.47, 27.54], [-6.66, 6.39, 26.19], [-0.64, 8.72, 36.31], [-2.65, 8.04, 35.06], [-0.64, 8.71, 33.51], [-2.65, 8.04, 32.07], [-0.64, 8.69, 30.59], [-2.62, 8.02, 29.1], [-0.54, 8.7, 27.53], [-2.47, 8.11, 26.07], [-3.32, 3.36, 36.31], [-5.33, 2.68, 35.06], [-3.32, 3.36, 33.51], [-5.33, 2.69, 32.07], [-3.33, 3.37, 30.59], [-1.3, 10.69, 29.11], [-3.43, 3.36, 27.53], [-1.64, 10.7, 26.19], [-1.98, 6.04, 36.31], [-3.99, 5.36, 35.06], [-1.98, 6.04, 33.51], [-3.99, 5.37, 32.07], [-1.97, 6.04, 30.62], [-3.94, 5.4, 29.11], [-1.98, 6.04, 27.62], [-4.05, 5.56, 26.07]], "relaxed_positions_A": [[-4.02, 4.02, 6.97], [-2.01, 6.03, 6.89], [-2.01, 6.03, 9.73], [-4.02, 4.02, 9.76], [-4.02, 4.02, 12.58], [-2.01, 6.03, 12.58], [-2.01, 6.03, 15.43], [-4.02, 4.02, 15.43], [-4.02, 4.02, 18.27], [-2.01, 6.03, 18.27], [-2.01, 6.03, 21.04], [-3.99, 4.03, 21.11], [-4.04, 3.83, 23.95], [-2.0, 6.03, 24.95], [-4.02, 8.04, 6.97], [-2.01, 10.05, 6.89], [-2.01, 10.05, 9.73], [-4.02, 8.04, 9.76], [-4.02, 8.04, 12.58], [-2.01, 10.05, 12.58], [-2.01, 10.05, 15.43], [-4.02, 8.04, 15.43], [-4.02, 8.04, 18.27], [-2.01, 10.05, 18.27], [-2.02, 10.04, 21.11], [-4.01, 8.02, 21.11], [-4.21, 8.07, 23.95], [-2.09, 9.94, 23.92], [-4.02, 12.06, 6.97], [-6.03, 6.03, 6.89], [-6.03, 6.03, 9.73], [-4.02, 12.06, 9.76], [0.0, 0.0, 12.58], [-6.03, 6.03, 12.58], [-6.03, 6.03, 15.43], [0.0, 0.0, 15.43], [0.0, 0.0, 18.27], [-6.03, 6.03, 18.27], [-6.02, 6.02, 21.11], [4.02, 8.04, 21.08], [4.02, 8.04, 23.92], [-5.92, 5.94, 23.91], [0.0, 4.02, 6.97], [2.01, 6.03, 6.89], [2.01, 6.03, 9.73], [0.0, 4.02, 9.76], [0.0, 4.02, 12.58], [2.01, 6.03, 12.58], [2.01, 6.03, 15.43], [0.0, 4.02, 15.43], [0.0, 4.02, 18.27], [2.01, 6.03, 18.27], [2.0, 6.04, 21.11], [-0.01, 4.04, 21.11], [0.19, 3.99, 23.95], [1.9, 6.12, 23.93], [0.0, 8.04, 6.97], [-2.01, 2.01, 6.89], [-2.01, 2.01, 9.73], [0.0, 8.04, 9.76], [0.0, 8.04, 12.58], [-2.01, 2.01, 12.58], [-2.01, 2.01, 15.43], [0.0, 8.04, 15.43], [0.0, 8.04, 18.27], [-2.01, 2.01, 18.27], [-2.0, 2.02, 21.11], [-0.02, 8.03, 21.11], [0.03, 8.24, 23.95], [-1.92, 2.12, 23.91], [2.03, 7.38, 36.37], [0.02, 6.7, 35.12], [2.02, 7.37, 33.56], [0.01, 6.7, 32.12], [1.99, 7.37, 30.64], [-0.03, 6.67, 29.13], [1.87, 7.39, 27.81], [0.09, 6.49, 26.12], [-0.65, 2.02, 36.37], [-2.66, 1.34, 35.12], [-0.65, 2.02, 33.56], [-2.66, 1.35, 32.12], [-0.66, 2.05, 30.64], [-2.68, 1.38, 29.17], [-0.64, 2.17, 27.81], [-2.3, 1.36, 26.2], [0.69, 4.7, 36.37], [-1.32, 4.02, 35.12], [0.69, 4.7, 33.56], [-1.33, 4.03, 32.12], [0.66, 4.69, 30.64], [-1.36, 4.07, 29.13], [0.69, 4.56, 27.56], [-1.54, 3.96, 26.13], [-3.33, 10.06, 36.37], [-5.34, 9.38, 35.12], [-3.33, 10.05, 33.56], [-5.34, 9.38, 32.12], [-3.33, 10.02, 30.64], [-5.38, 9.37, 29.17], [-3.35, 9.9, 27.81], [2.68, 5.72, 26.2], [-6.01, 4.7, 36.37], [-8.02, 4.02, 35.12], [-6.01, 4.7, 33.56], [-8.02, 4.03, 32.12], [-5.98, 4.7, 30.64], [-8.02, 4.02, 29.16], [-5.87, 4.68, 27.82], [-8.02, 4.02, 26.67], [-4.67, 7.38, 36.37], [-6.68, 6.7, 35.12], [-4.67, 7.37, 33.56], [-6.68, 6.7, 32.12], [-4.65, 7.38, 30.64], [-6.65, 6.72, 29.17], [-4.68, 7.51, 27.56], [-6.67, 6.35, 26.2], [-0.65, 8.72, 36.37], [-2.66, 8.04, 35.12], [-0.65, 8.71, 33.56], [-2.66, 8.04, 32.12], [-0.65, 8.69, 30.64], [-2.63, 8.0, 29.14], [-0.52, 8.72, 27.56], [-2.45, 8.12, 26.12], [-3.33, 3.36, 36.37], [-5.34, 2.68, 35.12], [-3.33, 3.36, 33.56], [-5.34, 2.69, 32.12], [-3.34, 3.38, 30.64], [-1.31, 10.69, 29.17], [-3.47, 3.34, 27.56], [-1.69, 10.71, 26.2], [-1.99, 6.04, 36.37], [-4.0, 5.36, 35.12], [-1.99, 6.04, 33.56], [-4.0, 5.37, 32.12], [-1.99, 6.04, 30.67], [-3.96, 5.4, 29.14], [-1.99, 6.04, 27.63], [-4.07, 5.58, 26.13]], "largest_force_eV_per_A": 0.037}, "run_times": ["structure search with the learned potential PET-MAD and D3 (142 atoms): 173 s on 16 vCPUs (Intel Xeon).", "r²SCAN+rVV10 potentials and edges of a bulk crystal in our DFT code (2 atoms): 4 s on 16 vCPUs (AMD EPYC).", "HSE06 band edges of a bulk crystal in our DFT code (2 atoms): 10 s on 16 vCPUs (Intel Xeon).", "r²SCAN+rVV10 relaxation of a slab in our DFT code, 6 runs (70 to 142 atoms): 49 to 1,320 s each on 16 vCPUs (AMD EPYC, Intel Xeon).", "r²SCAN+rVV10 single point of a slab in our DFT code, 5 runs (70 to 142 atoms): 83 to 887 s each on 16 vCPUs (Intel Xeon)."]}